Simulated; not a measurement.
{"series": "Wet etching by water, helped by ethylenediamine, with 3 further water molecules: MH–H with two M′H₃ groups", "what_changes": "the elements M and M′", "about": "These values are gathered from the members' own records, and the series may have further members that aren't given here. A pair of members is compared in the methods that have both. The methods disagree on it if two put it in opposite orders, each by more than any stated margin, and it's otherwise too close to tell if one is within that margin. Signs are counted likewise. A percentage is null where the mean size is within the margin. Agreement between methods doesn't show that they're right.", "quantities": [{"quantity": "the free-energy barrier at 25 °C, in kJ/mol, as the largest rise from the separate reactants, their complex or an intermediate", "methods_and_checks": ["Each cluster is a free molecule, whose name gives the bond that breaks after a dash, or as atoms 1 and 2 of its SMILES, and one step's rate isn't a film's etch rate. The functionals' values are def2-TZVPD single points by PySCF 2.15.1, in SMD water unless another continuum is named, on B3LYP-D4's structures, which a learned potential proposed, and with B3LYP-D4's vibrations. Any CCSD(T) is Psi4 1.11's DLPNO, with MP2's correction to the basis limit and ωB97M-V's solvation. The separate reactants are the cluster alone, and the etchant with its waters, each at 1 mol/L but for water, which is pure. Every method's barrier is along the path whose top is the lowest found by ωB97M-V, though it may start from a minimum beside that path, and every method's highest free energy is on that same path, which needn't be the lowest by the other methods. These calculations missed their check against measurements. ωB97M-V's barriers are 13 kJ/mol (17%) off on average for molecules in water, and order 49 of 53 clearly different pairs rightly, but its differences are about as far off as the measured ones are large. Against films' etch rates it's 27 kJ/mol (30%) off for Si, Ge and their compounds, and 44 (54%) too low for metals' oxides. It orders only 24 of 35 clear pairs of films rightly, and wrongly makes nitride faster than silica in dilute HF, and Ge slower than Si in H₂O₂.", "Water's own path also runs in such a bath, so a barrier above water's doesn't mean that this etchant slows the step."], "members": [{"member": "SiH(SiH₃)₂–H", "note": "Associative.", "ωB97M-V": 85.2, "PBE0-D3(BJ)": 72.8, "r²SCAN-D4": 67.9, "LC-ωPBE-D3(BJ)": 82.1, "ωB97M-V in C-PCM": 83.8}, {"member": "GeH(GeH₃)₂–H", "note": "Associative. Its record lists a doubt.", "ωB97M-V": 148.6, "PBE0-D3(BJ)": 147.4, "r²SCAN-D4": 145.2, "LC-ωPBE-D3(BJ)": 151.0, "ωB97M-V in C-PCM": 162.7}], "agreement": {"margin": 4.0, "all methods": {"on_each_member's_sign": {"agree": 2, "disagree": 0}, "on_each_pair's_order": {"agree": 1, "disagree": 0}}, "PBE0-D3(BJ) against ωB97M-V": {"on_each_member's_sign": {"agree": 2, "disagree": 0}, "on_each_pair's_order": {"agree": 1, "disagree": 0}, "mean_difference": -6.8, "mean_absolute_difference_as_percent_of_the_mean_size": 5.8, "mean_absolute_difference_in_changes_between_members_as_percent_of_their_mean_size": 17.7}, "r²SCAN-D4 against ωB97M-V": {"on_each_member's_sign": {"agree": 2, "disagree": 0}, "on_each_pair's_order": {"agree": 1, "disagree": 0}, "mean_difference": -10.4, "mean_absolute_difference_as_percent_of_the_mean_size": 8.9, "mean_absolute_difference_in_changes_between_members_as_percent_of_their_mean_size": 21.9}, "LC-ωPBE-D3(BJ) against ωB97M-V": {"on_each_member's_sign": {"agree": 2, "disagree": 0}, "on_each_pair's_order": {"agree": 1, "disagree": 0}, "mean_difference": -0.35, "mean_absolute_difference_as_percent_of_the_mean_size": 2.4, "mean_absolute_difference_in_changes_between_members_as_percent_of_their_mean_size": 8.7}, "ωB97M-V in C-PCM against ωB97M-V": {"on_each_member's_sign": {"agree": 2, "disagree": 0}, "on_each_pair's_order": {"agree": 1, "disagree": 0}, "mean_difference": 6.35, "mean_absolute_difference_as_percent_of_the_mean_size": 6.6, "mean_absolute_difference_in_changes_between_members_as_percent_of_their_mean_size": 24.4}}}, {"quantity": "the path's highest free energy above the separate reactants at 25 °C, in kJ/mol", "methods_and_checks": ["Each cluster is a free molecule, whose name gives the bond that breaks after a dash, or as atoms 1 and 2 of its SMILES, and one step's rate isn't a film's etch rate. The functionals' values are def2-TZVPD single points by PySCF 2.15.1, in SMD water unless another continuum is named, on B3LYP-D4's structures, which a learned potential proposed, and with B3LYP-D4's vibrations. Any CCSD(T) is Psi4 1.11's DLPNO, with MP2's correction to the basis limit and ωB97M-V's solvation. The separate reactants are the cluster alone, and the etchant with its waters, each at 1 mol/L but for water, which is pure. Every method's barrier is along the path whose top is the lowest found by ωB97M-V, though it may start from a minimum beside that path, and every method's highest free energy is on that same path, which needn't be the lowest by the other methods. These calculations missed their check against measurements. ωB97M-V's barriers are 13 kJ/mol (17%) off on average for molecules in water, and order 49 of 53 clearly different pairs rightly, but its differences are about as far off as the measured ones are large. Against films' etch rates it's 27 kJ/mol (30%) off for Si, Ge and their compounds, and 44 (54%) too low for metals' oxides. It orders only 24 of 35 clear pairs of films rightly, and wrongly makes nitride faster than silica in dilute HF, and Ge slower than Si in H₂O₂.", "Water's own path also runs in such a bath, so a barrier above water's doesn't mean that this etchant slows the step."], "members": [{"member": "SiH(SiH₃)₂–H", "ωB97M-V": 85.2, "PBE0-D3(BJ)": 72.8, "r²SCAN-D4": 67.9, "LC-ωPBE-D3(BJ)": 82.1, "ωB97M-V in C-PCM": 83.8}, {"member": "GeH(GeH₃)₂–H", "ωB97M-V": 148.6, "PBE0-D3(BJ)": 147.4, "r²SCAN-D4": 145.2, "LC-ωPBE-D3(BJ)": 151.0, "ωB97M-V in C-PCM": 162.7}], "agreement": {"margin": 4.0, "all methods": {"on_each_member's_sign": {"agree": 2, "disagree": 0}, "on_each_pair's_order": {"agree": 1, "disagree": 0}}, "PBE0-D3(BJ) against ωB97M-V": {"on_each_member's_sign": {"agree": 2, "disagree": 0}, "on_each_pair's_order": {"agree": 1, "disagree": 0}, "mean_difference": -6.8, "mean_absolute_difference_as_percent_of_the_mean_size": 5.8, "mean_absolute_difference_in_changes_between_members_as_percent_of_their_mean_size": 17.7}, "r²SCAN-D4 against ωB97M-V": {"on_each_member's_sign": {"agree": 2, "disagree": 0}, "on_each_pair's_order": {"agree": 1, "disagree": 0}, "mean_difference": -10.4, "mean_absolute_difference_as_percent_of_the_mean_size": 8.9, "mean_absolute_difference_in_changes_between_members_as_percent_of_their_mean_size": 21.9}, "LC-ωPBE-D3(BJ) against ωB97M-V": {"on_each_member's_sign": {"agree": 2, "disagree": 0}, "on_each_pair's_order": {"agree": 1, "disagree": 0}, "mean_difference": -0.35, "mean_absolute_difference_as_percent_of_the_mean_size": 2.4, "mean_absolute_difference_in_changes_between_members_as_percent_of_their_mean_size": 8.7}, "ωB97M-V in C-PCM against ωB97M-V": {"on_each_member's_sign": {"agree": 2, "disagree": 0}, "on_each_pair's_order": {"agree": 1, "disagree": 0}, "mean_difference": 6.35, "mean_absolute_difference_as_percent_of_the_mean_size": 6.6, "mean_absolute_difference_in_changes_between_members_as_percent_of_their_mean_size": 24.4}}}]}